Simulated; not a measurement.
{"material": "P-6m2 WN(0001) on P2₁/m In₆S₇(001)", "family": "metals on semiconductors and insulators", "design": {"substrate": "In6S7", "film": "WN", "fit": 1}, "method": "One abrupt interface between two stoichiometric slabs in vacuum, at 0 K, with the film strained to the substrate. Indices are on the axes of each space group's standard setting. Each crystal was relaxed beforehand in r²SCAN+rVV10 in VASP. The learned potential PET-MAD ranked its faces and endings, and with D3 chose the arrangement, and but for magnetic metals and some other magnets set the film's thinning and inner displacements and each slab's far face, which DFT holds as they are. r²SCAN+rVV10 in our DFT code (PAW, 480 eV, dipole correction) relaxed up to 6 Å on each side of the interface, and the same atoms of each slab alone, for up to three pairs of endings. The values are those of the pair with the highest work of separation less the cost of its two cuts, which is the potential's less what the bare slabs gain in DFT. Band edges are those of the unstrained bulk crystals in HSE06, plus any spin–orbit shift from r²SCAN in VASP, lined up by the atoms' potentials in each slab's middle, and followed to the interface along any field there.", "check_against_measurements": {"summary": "The barriers were compared with published measurements on 249 pairs, whatever face was measured and with a pair's two barriers related by its measured gap, and were 0.45 eV off for electrons and 0.53 for holes (root mean square), with the largest misses on wide gaps. Their differences between two substrates under one metal beat predicting none, though for electrons only narrowly without the gaps of over 5 eV, but those between two metals on one substrate didn't: they were 0.44 eV off against 0.38, though 70% of those measured at 0.2 eV or more had the right sign. The works were compared with those of 62 pairs, mostly from liquid drops on ceramics or glass and then raised by 28% (the median by which the solid metals' calculated surface energies exceed their liquids' measured surface tensions), and were 0.76 J/m² too high on average, most of all on nitrides, SiC and diamond, and their differences were worse than predicting none (1.04 against 0.54 J/m²). The dipole is unchecked. Where two metals' barriers were calculated to differ by 0.65 eV or more, the measured difference was typically a third of that, so a ranking of metals is the calculation's, and may not hold in real contacts. The 25 electron barriers that were calculated at 0.6 eV or less, with 1.5 eV or more for holes, were 0.5 eV too low on average. About a fifth of the library was added after this comparison: most of its magnets, ordered alloys and semimetals, every crystal of over 24 atoms, and those with Pr, Nd or a noble gas. Eleven electron barriers with those metals, seven of them Cr's, were then 0.77 eV off, or 0.43 without Cr on BN, which was 2.2 eV too low. Three more were stopped unfinished.", "properties": {"electron barrier": {"bar": "missed, with an error in a change of substrate of 0.63 eV, against a bar of 0.40 and 1.31 for predicting no change", "least_change_taken_as_resolved": "0.65 eV"}, "hole barrier": {"bar": "missed, with an error in a change of substrate of 0.80 eV, against a bar of 0.40 and 1.71 for predicting no change", "least_change_taken_as_resolved": "0.8 eV"}}, "failed": {"a barrier's change between two metals on one substrate": "an error of 0.44 eV, against a bar of 0.40 and 0.38 for predicting no change", "work of separation": "an error in a change of 1.04 J/m², against a bar of 0.45 and 0.54 for predicting no change"}}, "known_limit": "Against measurements of liquid metals on crystals with a gap, this method's works of separation did worse than predicting no change. They are those of ideal, clean faces, and can be many times the measured ones, above all on diamond, SiC and nitrides.", "warnings": ["Only those faces of In₆S₇ that have small cells were tried, so it may have one of lower energy.", "Nothing tests how far the two crystals would react in time, or whether this interface could be grown. Other faces, endings or oxygen contents can give very different values."], "caution": "Some of these results are doubtful; see the notes after them.", "substrate": {"formula": "In6S7", "space_group": "P2_1/m", "lattice_lengths_A": [9.13, 3.886, 17.212], "face": "(001)", "cells_in_the_ending": 1, "outer_planes_before_relaxing": "S, In at 0.9 Å, S at 1.6 Å, In at 2.1 Å (the cut goes through a plane of S₂, and leaves it partly filled, with S)", "on_the_relaxed_bare_face": "each element's outermost atom lies at a depth of 0.0 Å for S and 1.0 Å for In", "hse06_gap_eV": 0.71, "r2scan_rvv10_gap_without_spin_orbit_coupling_eV": 0.34, "spin_orbit_coupling_included": true, "bare_ionisation_energy_eV": 5.52, "bare_electron_affinity_eV": 4.81}, "film": {"formula": "WN", "space_group": "P-6m2", "lattice_lengths_A": [2.845, 2.845, 2.888], "face": "(0001)", "cells_in_the_ending": 1, "outer_planes_before_relaxing": "W, N at 1.4 Å, W at 2.9 Å", "on_the_relaxed_bare_face": "each element's outermost atom lies at a depth of 0.0 Å for W and 1.4 Å for N", "note": "The lattice lengths are the unstrained crystal's, and the bare levels the strained film's.", "bare_work_function_eV": 5.3}, "fit": "10 cells of WN(0001) on 2 of In₆S₇(001), with [41-50] along [010], in 71.0 Å² and 184 atoms; the film is strained by +4.7% and −3.3% in the plane and −0.4% along its normal", "values": {"electron_barrier_eV": 0.29, "hole_barrier_eV": 0.41, "work_of_separation_J_per_m2": 2.17, "shortest_distance_across_A": 2.37, "interface_dipole_eV": 0.2}, "standard_errors": {}, "definitions": {"electron_barrier_eV": "The substrate's conduction edge less the Fermi level.", "hole_barrier_eV": "The Fermi level less the substrate's valence edge.", "work_of_separation_J_per_m2": "The energy to part the interface into two relaxed slabs, with the film still strained.", "shortest_distance_across_A": "The shortest distance between an atom of the substrate and one of the film.", "interface_dipole_eV": "How far joining raises the film's levels against the substrate's, from where a common vacuum level puts them."}, "search": ["the learned potential PET-MAD, with D3's dispersion, relaxed 32 placings of 2 pairs of endings, and has a work of separation of 1.99 J/m² for this one", "In₆S₇ ends, before relaxing and in one cell of its face, in S, In at 0.9 Å, S at 1.6 Å, In at 2.1 Å (the cut goes through a plane of S₂, and leaves it partly filled, with S)", "WN ends, before relaxing and in one cell of its face, in W, N at 1.4 Å, W at 2.9 Å"], "other_endings": ["in the same DFT with WN ending in N, W at 1.4 Å, N at 2.9 Å, which ranks 1.37 J/m² behind: electron barrier 0.55 eV, hole barrier 0.15 eV, dipole +1.63 eV and work of separation 0.80 J/m², with a bare work function of 6.99 eV for WN and N–S nearest across (its joined cell's furthest atom, of S, moved 1.64 Å; less sure, for charge in r²SCAN's own bands and a rearranged joined cell)"], "bonding": "shortest distance across 2.37 Å (W–S, the film's atom first); contacts within 1.17 times their covalent radii and 0.7 Å of both atoms' shortest: W–S 8.5 per nm² at 2.37–2.43 Å, W–In 5.6 per nm² at 2.69–3.34 Å", "structure": {"cell_A": [[-7.772, 0.0, 0.0], [-3.886, -9.13, 0.0], [0.0, 0.0, 60.48]], "symbols": "S In S In S In S In S In S S In In S S In S In S In S In S In S S In S In S In S In S In S S In In S S In S In S In S In S In S S In S In S In S In S In S S In In S S In S In S In S In S In S S In S In S In S In S In S S In In S S In S In S In S In S In S N W N W N W N W N W N W N W N W N W N W N W N W N W N W N W N W N W N W N W N W N W N W N W N W N W N W N W N W N W N W N W N W N W N W N W N W N W N W N W N W", "substrate_atoms": 104, "positions_from_the_learned_potential_A": [[-4.86, -7.09, 7.53], [-6.81, -8.53, 8.55], [-4.86, -1.12, 8.75], [-4.86, -5.74, 9.66], [-6.8, -7.07, 10.68], [-4.86, -3.06, 10.37], [-6.8, -2.31, 11.84], [-4.85, -8.94, 12.21], [-4.86, -5.17, 13.22], [-6.8, -3.71, 14.06], [-6.8, -8.11, 14.29], [-4.86, -2.12, 15.27], [-4.86, -6.65, 15.29], [-6.8, -0.45, 16.35], [-6.8, -4.98, 16.37], [-4.86, -8.13, 17.35], [-4.86, -3.39, 17.58], [-6.8, -1.94, 18.41], [-6.8, -7.6, 19.61], [-4.86, -4.96, 19.64], [-6.8, -4.12, 21.06], [-4.86, -0.16, 21.28], [-6.8, -1.6, 22.19], [-6.8, -6.14, 22.71], [-4.86, -7.83, 23.45], [-4.86, -3.3, 24.14], [-6.8, -0.25, 24.34], [-6.8, -4.85, 25.02], [-4.86, -6.54, 25.77], [-4.86, -1.95, 26.29], [-6.8, -3.4, 27.2], [-4.86, -8.57, 27.42], [-6.8, -7.73, 28.84], [-4.86, -5.08, 28.87], [-4.86, -1.61, 30.06], [-6.8, -0.16, 30.9], [-6.8, -4.55, 31.13], [-4.86, -7.7, 32.11], [-4.86, -3.1, 32.13], [-6.8, -6.03, 33.19], [-6.8, -1.43, 33.21], [-4.86, -4.58, 34.19], [-4.86, -8.97, 34.42], [-6.8, -7.52, 35.26], [-6.79, -4.22, 36.48], [-4.86, -1.48, 36.4], [-6.79, -0.7, 37.83], [-4.83, -5.72, 38.62], [-6.81, -7.21, 38.77], [-6.86, -2.77, 39.26], [-4.92, -3.54, 40.74], [-6.58, -7.22, 41.54], [-8.75, -7.09, 7.53], [-10.69, -8.53, 8.55], [-0.98, -1.12, 8.75], [-8.75, -5.74, 9.66], [-10.69, -7.07, 10.68], [-8.75, -3.06, 10.37], [-2.92, -2.31, 11.84], [-8.73, -8.94, 12.21], [-8.74, -5.17, 13.22], [-2.91, -3.71, 14.06], [-10.69, -8.11, 14.29], [-0.97, -2.12, 15.27], [-8.74, -6.65, 15.29], [-2.91, -0.45, 16.35], [-2.91, -4.98, 16.37], [-8.74, -8.13, 17.35], [-8.74, -3.39, 17.58], [-2.91, -1.94, 18.41], [-10.69, -7.6, 19.61], [-8.74, -4.96, 19.64], [-2.91, -4.12, 21.06], [-0.97, -0.16, 21.28], [-2.91, -1.6, 22.19], [-2.91, -6.14, 22.71], [-8.74, -7.83, 23.45], [-8.74, -3.3, 24.14], [-2.91, -0.25, 24.34], [-2.91, -4.85, 25.02], [-8.74, -6.54, 25.77], [-0.97, -1.95, 26.29], [-2.91, -3.4, 27.2], [-8.74, -8.57, 27.42], [-10.69, -7.73, 28.84], [-8.74, -5.08, 28.87], [-0.97, -1.61, 30.06], [-2.91, -0.16, 30.9], [-2.91, -4.55, 31.13], [-8.74, -7.7, 32.11], [-8.74, -3.1, 32.13], [-2.91, -6.03, 33.19], [-2.91, -1.43, 33.21], [-8.74, -4.58, 34.19], [-8.74, -8.97, 34.42], [-10.69, -7.52, 35.26], [-2.86, -4.26, 36.59], [-0.98, -1.47, 36.43], [-2.94, -0.67, 37.84], [-8.76, -5.73, 38.64], [-10.67, -7.27, 38.81], [-2.95, -2.75, 39.22], [-8.8, -2.42, 40.86], [-10.85, -7.82, 41.47], [-5.94, -4.44, 52.95], [-4.32, -4.77, 51.85], [-6.11, -4.46, 50.3], [-4.47, -4.78, 48.94], [-6.12, -4.47, 47.53], [-4.42, -4.79, 46.09], [-6.08, -4.47, 44.71], [-4.43, -4.71, 43.27], [-8.27, -2.62, 52.95], [-6.66, -2.95, 51.85], [-8.44, -2.64, 50.3], [-6.81, -2.95, 48.94], [-8.45, -2.64, 47.53], [-6.75, -2.96, 46.08], [-8.4, -2.63, 44.75], [-6.8, -2.95, 43.31], [-3.22, -3.53, 52.95], [-9.38, -3.86, 51.85], [-3.39, -3.55, 50.3], [-1.75, -3.86, 48.94], [-3.4, -3.55, 47.53], [-1.7, -3.87, 46.08], [-3.36, -3.56, 44.75], [-1.72, -3.91, 43.33], [-4.0, -9.01, 52.95], [-6.27, -0.21, 51.85], [-4.17, -9.03, 50.3], [-6.42, -0.21, 48.94], [-4.18, -9.03, 47.53], [-6.38, -0.21, 46.09], [-4.15, -9.02, 44.7], [-6.36, -0.2, 43.25], [-2.83, -0.79, 52.95], [-1.22, -1.12, 51.85], [-3.0, -0.81, 50.3], [-1.37, -1.12, 48.94], [-3.01, -0.81, 47.53], [-1.31, -1.12, 46.09], [-2.98, -0.81, 44.73], [-1.36, -1.18, 43.31], [-5.55, -1.71, 52.95], [-3.94, -2.03, 51.85], [-5.72, -1.72, 50.3], [-4.09, -2.04, 48.94], [-5.73, -1.73, 47.53], [-4.04, -2.05, 46.08], [-5.7, -1.71, 44.74], [-4.09, -2.02, 43.32], [-6.33, -7.18, 52.95], [-4.71, -7.51, 51.85], [-6.5, -7.2, 50.3], [-4.86, -7.52, 48.94], [-6.51, -7.2, 47.54], [-4.82, -7.52, 46.06], [-6.47, -7.21, 44.72], [-4.8, -7.52, 43.15], [-9.05, -8.1, 52.95], [-7.43, -8.43, 51.85], [-9.22, -8.11, 50.3], [-7.58, -8.43, 48.94], [-9.23, -8.12, 47.53], [-7.53, -8.43, 46.1], [-9.19, -8.13, 44.71], [-7.57, -8.49, 43.29], [-8.66, -5.36, 52.95], [-7.04, -5.69, 51.85], [-8.83, -5.38, 50.3], [-7.19, -5.69, 48.94], [-8.84, -5.38, 47.54], [-7.13, -5.71, 46.1], [-8.77, -5.4, 44.75], [-7.16, -5.67, 43.28], [-3.61, -6.27, 52.95], [-9.76, -6.6, 51.85], [-3.78, -6.29, 50.3], [-9.91, -6.6, 48.94], [-3.79, -6.29, 47.52], [-9.86, -6.61, 46.09], [-3.76, -6.29, 44.67], [-9.92, -6.58, 43.27]], "relaxed_positions_A": [[-4.86, -7.09, 7.53], [-6.81, -8.53, 8.55], [-4.86, -1.12, 8.75], [-4.86, -5.74, 9.66], [-6.8, -7.07, 10.68], [-4.86, -3.06, 10.37], [-6.8, -2.31, 11.84], [-4.85, -8.94, 12.21], [-4.86, -5.17, 13.22], [-6.8, -3.71, 14.06], [-6.8, -8.11, 14.29], [-4.86, -2.12, 15.27], [-4.86, -6.65, 15.29], [-6.8, -0.45, 16.35], [-6.8, -4.98, 16.37], [-4.86, -8.13, 17.35], [-4.86, -3.39, 17.58], [-6.8, -1.94, 18.41], [-6.8, -7.6, 19.61], [-4.86, -4.96, 19.64], [-6.8, -4.12, 21.06], [-4.86, -0.16, 21.28], [-6.8, -1.6, 22.19], [-6.8, -6.14, 22.71], [-4.86, -7.83, 23.45], [-4.86, -3.3, 24.14], [-6.8, -0.25, 24.34], [-6.8, -4.85, 25.02], [-4.86, -6.54, 25.77], [-4.86, -1.95, 26.29], [-6.8, -3.4, 27.2], [-4.86, -8.57, 27.42], [-6.8, -7.73, 28.84], [-4.86, -5.08, 28.87], [-4.86, -1.61, 30.06], [-6.8, -0.16, 30.9], [-6.8, -4.55, 31.13], [-4.86, -7.7, 32.11], [-4.86, -3.1, 32.13], [-6.8, -6.03, 33.19], [-6.8, -1.43, 33.21], [-4.86, -4.58, 34.19], [-4.86, -8.97, 34.42], [-6.8, -7.52, 35.26], [-6.81, -4.23, 36.5], [-4.88, -1.51, 36.39], [-6.81, -0.81, 37.89], [-4.84, -5.8, 38.6], [-6.82, -7.3, 38.87], [-6.79, -2.81, 39.44], [-4.8, -3.89, 40.66], [-6.73, -7.26, 41.49], [-8.75, -7.09, 7.53], [-10.69, -8.53, 8.55], [-0.98, -1.12, 8.75], [-8.75, -5.74, 9.66], [-10.69, -7.07, 10.68], [-8.75, -3.06, 10.37], [-2.92, -2.31, 11.84], [-8.73, -8.94, 12.21], [-8.74, -5.17, 13.22], [-2.91, -3.71, 14.06], [-10.69, -8.11, 14.29], [-0.97, -2.12, 15.27], [-8.74, -6.65, 15.29], [-2.91, -0.45, 16.35], [-2.91, -4.98, 16.37], [-8.74, -8.13, 17.35], [-8.74, -3.39, 17.58], [-2.91, -1.94, 18.41], [-10.69, -7.6, 19.61], [-8.74, -4.96, 19.64], [-2.91, -4.12, 21.06], [-0.97, -0.16, 21.28], [-2.91, -1.6, 22.19], [-2.91, -6.14, 22.71], [-8.74, -7.83, 23.45], [-8.74, -3.3, 24.14], [-2.91, -0.25, 24.34], [-2.91, -4.85, 25.02], [-8.74, -6.54, 25.77], [-0.97, -1.95, 26.29], [-2.91, -3.4, 27.2], [-8.74, -8.57, 27.42], [-10.69, -7.73, 28.84], [-8.74, -5.08, 28.87], [-0.97, -1.61, 30.06], [-2.91, -0.16, 30.9], [-2.91, -4.55, 31.13], [-8.74, -7.7, 32.11], [-8.74, -3.1, 32.13], [-2.91, -6.03, 33.19], [-2.91, -1.43, 33.21], [-8.74, -4.58, 34.19], [-8.74, -8.97, 34.42], [-10.69, -7.52, 35.26], [-2.9, -4.2, 36.61], [-0.99, -1.49, 36.41], [-2.95, -0.71, 37.83], [-8.8, -5.79, 38.75], [-10.71, -7.37, 38.87], [-2.97, -2.73, 39.28], [-8.82, -3.74, 40.65], [-10.95, -7.85, 41.47], [-5.99, -4.45, 52.96], [-4.37, -4.78, 51.86], [-6.16, -4.47, 50.3], [-4.52, -4.79, 48.95], [-6.16, -4.48, 47.52], [-4.46, -4.81, 46.08], [-6.15, -4.46, 44.66], [-4.53, -4.72, 43.23], [-8.32, -2.63, 52.96], [-6.71, -2.96, 51.86], [-8.49, -2.65, 50.3], [-6.85, -2.96, 48.95], [-8.52, -2.64, 47.53], [-6.79, -2.98, 46.09], [-8.43, -2.68, 44.7], [-6.89, -2.96, 43.26], [-3.27, -3.54, 52.96], [-9.43, -3.87, 51.86], [-3.44, -3.56, 50.3], [-1.8, -3.87, 48.95], [-3.45, -3.56, 47.54], [-1.77, -3.89, 46.09], [-3.41, -3.58, 44.73], [-1.78, -3.88, 43.24], [-4.05, -9.02, 52.96], [-6.32, -0.22, 51.86], [-4.22, -9.04, 50.3], [-6.47, -0.22, 48.95], [-4.23, -9.06, 47.53], [-6.47, -0.23, 46.08], [-4.19, -9.0, 44.66], [-6.45, -0.24, 43.23], [-2.88, -0.8, 52.96], [-1.27, -1.13, 51.86], [-3.05, -0.82, 50.3], [-1.41, -1.13, 48.95], [-3.06, -0.84, 47.51], [-1.35, -1.13, 46.04], [-3.06, -0.81, 44.7], [-1.46, -1.2, 43.34], [-5.6, -1.72, 52.96], [-3.99, -2.04, 51.86], [-5.77, -1.73, 50.3], [-4.13, -2.05, 48.95], [-5.78, -1.74, 47.53], [-4.12, -2.08, 46.07], [-5.79, -1.73, 44.71], [-4.16, -2.02, 43.31], [-6.38, -7.19, 52.96], [-4.76, -7.52, 51.86], [-6.55, -7.21, 50.3], [-4.91, -7.52, 48.95], [-6.56, -7.21, 47.56], [-4.86, -7.55, 46.02], [-6.56, -7.2, 44.77], [-4.93, -7.5, 43.1], [-9.1, -8.11, 52.96], [-7.48, -8.44, 51.86], [-9.27, -8.12, 50.3], [-7.63, -8.44, 48.95], [-9.3, -8.13, 47.52], [-7.6, -8.44, 46.11], [-9.26, -8.13, 44.7], [-7.64, -8.49, 43.29], [-8.71, -5.37, 52.96], [-7.09, -5.7, 51.86], [-8.88, -5.39, 50.3], [-7.24, -5.7, 48.95], [-8.89, -5.39, 47.54], [-7.23, -5.7, 46.11], [-8.86, -5.38, 44.71], [-7.23, -5.73, 43.28], [-3.66, -6.28, 52.96], [-9.81, -6.61, 51.86], [-3.83, -6.3, 50.3], [-9.96, -6.61, 48.95], [-3.84, -6.32, 47.5], [-9.91, -6.61, 46.1], [-3.84, -6.31, 44.62], [-9.99, -6.61, 43.29]], "largest_force_eV_per_A": 0.054}, "notes_on_the_results": {"warnings": ["In₆S₇'s bare levels, and so the dipole, are those of its partly filled plane, and may be far from a real surface's. So may the line-up, where the crystals hardly bond.", "The joined cell has rearranged, moving an atom of S in In₆S₇ by 2.1 Å, and another search could end elsewhere.", "The crystals have begun to react or mix, and the values include that. These atoms have lost at least half of their shortest bonds to their own crystal, and are bonded to the other: 2 S of In₆S₇ (from In to W)."]}, "run_times": ["structure search with the learned potential PET-MAD and D3 (184 atoms): 362 s on 16 vCPUs (Intel Xeon).", "r²SCAN+rVV10 potentials and edges of a bulk crystal in our DFT code (26 atoms): 20 s on 16 vCPUs (AMD EPYC).", "HSE06 band edges of a bulk crystal in our DFT code (26 atoms): 10 s on 60 vCPUs (AMD EPYC).", "r²SCAN+rVV10 relaxation of a slab in our DFT code, 6 runs (80 to 184 atoms): 102 to 1,747 s each on 16 vCPUs (Intel Xeon).", "r²SCAN+rVV10 single point of a slab in our DFT code, 2 runs (184 atoms): 412 to 447 s each on 60 vCPUs (Intel Xeon).", "r²SCAN+rVV10 single point of a slab in our DFT code, 3 runs (80 to 104 atoms): 80 to 266 s each on 16 vCPUs (Intel Xeon)."]}